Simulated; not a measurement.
{"film": "amorphous In–Ge oxide (In:Ge = 5:1)", "defect": "an oxygen vacancy", "series": "Oxygen vacancies in amorphous In–Ge oxide (In:Ge = 5:1), from site to site", "method": "Plane-wave PAW DFT in our DFT code, at the one k-point (¼, ¼, ¼) and at the film's own fixed lattice. r²SCAN found the structures, with the middle of a smooth cutoff at 330 eV in the searches and then at 540 eV. HSE06, DD-PBE0 and HISS are single points at those structures, at 510 eV. DD-PBE0 has 1/ε∞ = 0.26 of exact exchange, by the film's calculated ε∞, and HISS is a double range-separated hybrid. An even number of electrons was relaxed without spin, and then tested for a lower magnetic state in r²SCAN, but in the hybrids only at saddles with a narrow gap. \"HSE06, relaxed\" is no single point, but has each structure converged again in HSE06. At each charge DFT relaxed starting structures about the site, and for a full shell that stayed there a learned potential proposed more. The lowest form at the site was taken, which needn't be the lowest in the cell. Where hops were searched, it then settled, step by step, into any lower minimum that it reaches with its electrons kept, either over less than 0.2 eV or, if that minimum is no hop away, by a way no higher than its lowest hop. Values are for the settled form unless they say otherwise. A vacancy lies at that O site of the perfect film which is left over when all O are matched to those by the least movement, so it can move while trapped electrons stay on some of the same metals. An ionised one often settles at another site, and its main level then includes that move. Annealing, which wasn't done, would let an ionised one find lower sites and the glass close up further about it, and so raise its levels. Where no other start held two electrons, some moved metals or an O by 1 to 3 Å to make room for them, and how fast such a form arises is unknown. A hop moves an O or H by over 1.5 Å to another site, or changes what an H is bonded to. It keeps any trapped electrons at every minimum and saddle on its way, and in r²SCAN has a barrier back of at least 0.15 eV. Its barrier is r²SCAN's highest saddle over the start, with no zero-point energy or correction for images. Where it has several, those within 0.1 eV of that one were tested too, and some lower ones, as where its prefactor is large. Its rate adds the waiting time over any of them that lengthens the wait by a quarter or more in some method. An untested one may still be the slowest. A rate is along that one way, and counts no time in any minimum but the start. A hop's end may fall further. A single hop may be undone, so these aren't the activation energies of diffusion. Climbing-image nudged elastic bands (NEBs) ran towards the likeliest neighbouring minima. A saddle was sought at each hump, and any that converged was relaxed down both sides, until saddles, or NEBs with no hump, joined the two ends, or a few rounds had run. The lowest hops found are given, with each sort of end in turn. Rates are from harmonic transition-state theory with quantum modes and no thermal expansion, times Skodje and Truhlar's tunnelling factor for a parabolic barrier. A prefactor is one saddle's rate divided by exp(−barrier/kT), so it includes the zero-point energy, which the barrier leaves out. Every method's rate has r²SCAN's prefactor, in which any other mode within 15 cm⁻¹ of zero counts as 15. The modes are the whole cell's, at the lower cutoff. Structures and charges are r²SCAN's. A metal counts as bonded to O and to H within 2.65 and 2.45 Å for In and 2.35 and 2.1 Å for Ge. A bond to O is broken or made if it passes that by 0.15 Å on both sides. Coordinates are in Å from the O, the vacant site, the H or the middle of two H.", "film's_making": "The film is modelled by 6 cubic and periodic cells of 155 atoms, with no surface and no hydrogen of their own. They're fully oxidised (In at +3, Ge at +4), so no cation dopes them, and they have no carriers. A learned potential cooled each from a melt, at 30 K/ps from 1,900 to 700 K, at no pressure. Its cations began mixed at random, and cells so small can't show whether they would separate. 1 more of this film's cells was dropped for beginning to crystallise. r²SCAN relaxed the cells to zero pressure, though a cube keeps a shear stress, mostly of 1 to 2 GPa, and aged them: it put a vacancy (neutral, and +2) or a proton at each O, or a hydride beside each metal atom, relaxed, undid that and relaxed again, and kept forms that were over 0.04 eV lower with no O–O or metal–metal bond. A wider search can still find lower ones. A sputtered or ALD film isn't made so, and its structure may differ.", "known_errors": "A random sample of defects was repeated, across some tens of amorphous oxides of In or Sn with various other cations. At the same structures, 55 r²SCAN barriers differed in VASP by 0.04 eV (root mean square; 5% of their mean). Against the RPA at the same structures, 227 barriers differed by 14% of their mean in r²SCAN, 8% in HSE06, 7% in DD-PBE0 and 18% in HISS (root mean squares). On average r²SCAN's were 7% lower, and HISS's 7% higher. The following tests are of the same methods in amorphous In–Ga–Zn oxides, and not in this film. At 34 sites r²SCAN's search was repeated with twice the effort and another seed. Of their 50 lowest barriers, 37 stayed within 0.05 eV. The rest moved by a median of 24%, and three several-fold, mostly as the defect began in another form. At the full cutoff and with opposite finite differences, 12 hops' r²SCAN prefactors moved by 0.08 of a decade (root mean square; 20%), but the harmonic approximation itself wasn't tested. Converged again in cells eight times as large, in r²SCAN at the lower cutoff, 61 barriers moved by 0.10 eV (root mean square; 12% of their mean), and most where the defect rearranges the film widely. Nine more had saddles whose filled level lay over r²SCAN's conduction edge or within 0.3 eV of it, and at least four of those ionised. Even with their electrons kept at the defect, the nine fell by 25% on average (17% in HSE06 at those structures), and two by over 75%. ", "lab_check": "Nothing that this method gives for defects in this film has been checked against measurements. Against six measured amorphous oxides with Sn or Mg, HSE06's gaps were on average 31% too narrow, and HISS's and DD-PBE0's 12 and 15% off (root mean squares). What follows is of the same method in oxides of In, Ga and Zn alone. We found no measured barrier or rate that is known to be this defect's, so these values are unchecked. Models of films' anneals and transistors' drift that were built on like calculations have missed their tests against measurements.", "cell": {"atoms": "In50 Ge10 O95", "side_Å": 12.77, "film's_density_g/cm³": 6.45}, "site": "cell 5, site 126 (In3Ge), an O that was chosen at random, apart from its cell's others", "charges": [{"charge": "+2", "start": {"vacant_O_site_in_the_perfect_film": {"its_metals_(and_how_many_O_each_has)": "Ge at 1.78 Å (4 O), In at 2.25 Å (6 O), In at 2.37 Å (5 O), In at 2.45 Å (6 O)", "Bader_charge_e": -1.28, "electron's_potential_energy_over_the_mean_at_O_eV": -0.31}}, "search": "12 relaxations at neighbouring places, 27 NEBs and 26 saddles", "hops": [{"hop": "the vacancy moves", "saddles_on_the_way": 3, "film's_change": {"furthest_move": "O by 2.03 Å", "move_over_0.5_Å": "12 O, 1 Ge and 3 In", "bonds_broken": "8 In–O and 2 Ge–O", "bonds_made": "5 In–O and 1 Ge–O"}, "saddle": {"its_unstable_mode_moves_most": "Ge", "moving_O's_metals": "In at 2.11 Å (5 O), In at 2.15 Å (6 O), In at 2.33 Å (6 O)", "atoms_within_3.5_Å_of_the_moving_O_xyz": "O 0.00 0.00 0.00; In 1.16 -1.24 1.24; In -0.34 2.08 -0.41; In -2.30 -0.16 0.31; Ge 2.23 0.11 -1.21; O 1.91 1.78 -1.07; O 2.46 -1.36 -0.39; O -2.26 -0.93 -1.66; O -0.32 1.59 -2.52; O -1.86 0.38 2.34; O 1.58 0.55 2.55; O -2.45 1.77 -0.64; O -0.38 -3.01 -0.83; O -0.49 2.79 1.59; O -0.04 -2.15 2.55; Ge -1.32 -2.36 -2.11; In -0.19 1.47 3.10", "imaginary_wavenumber_cm⁻¹": 135}, "end": {"metals_about_the_emptied_site": "In3Ge"}, "end_over_the_start_eV": {"r²SCAN": -0.72, "HSE06": -0.86, "DD-PBE0": -0.87, "HISS": -1.02, "HSE06, relaxed": -0.89}, "barrier_eV": {"r²SCAN": 0.98, "HSE06": 1.0, "DD-PBE0": 1.0, "HISS": 1.02, "HSE06, relaxed": 0.98}, "barrier's_range_across_methods": {"eV": 0.04, "percent_of_their_mean": 4}, "zero-point_change_eV": -0.01, "rates": {"100 °C": {"prefactor_THz": 12.0, "log10_of_the_rate_per_second": {"r²SCAN": -0.1, "HSE06": -0.5, "DD-PBE0": -0.4, "HISS": -0.7, "HSE06, relaxed": -0.1}, "range_in_decades": 0.6}, "250 °C": {"prefactor_THz": 13.0, "log10_of_the_rate_per_second": {"r²SCAN": 3.7, "HSE06": 3.4, "DD-PBE0": 3.5, "HISS": 3.3, "HSE06, relaxed": 3.7}, "range_in_decades": 0.4}, "400 °C": {"prefactor_THz": 13.0, "log10_of_the_rate_per_second": {"r²SCAN": 5.8, "HSE06": 5.6, "DD-PBE0": 5.6, "HISS": 5.5, "HSE06, relaxed": 5.8}, "range_in_decades": 0.3}}}, {"hop": "the vacancy moves", "saddles_on_the_way": 3, "film's_change": {"furthest_move": "O by 2.54 Å", "move_over_0.5_Å": "7 O, 1 Ge and 2 In", "bonds_broken": "5 In–O and 1 Ge–O", "bonds_made": "4 In–O and 1 Ge–O"}, "saddle": {"its_unstable_mode_moves_most": "O", "moving_O's_metals": "In at 2.00 Å (5 O), In at 2.02 Å (5 O)", "atoms_within_3.5_Å_of_the_moving_O_xyz": "O 0.00 0.00 0.00; In 0.79 -1.24 -1.35; In -1.86 0.80 -0.08; O 1.00 -2.23 0.95; Ge -0.32 -1.83 1.99; O -0.63 2.50 0.91; O -0.98 -0.39 2.58; O -1.83 0.41 -2.18; O 1.83 1.28 1.81; O 2.74 -0.93 -0.69; In 1.30 2.69 0.11; In 2.69 -0.76 1.43; In -0.10 1.55 2.83; In -0.24 1.42 -2.98; O 0.94 -0.29 -3.19; O -3.27 -0.41 0.78", "imaginary_wavenumber_cm⁻¹": 175}, "end": {"metals_about_the_emptied_site": "In3"}, "end_over_the_start_eV": {"r²SCAN": -0.32, "HSE06": -0.5, "DD-PBE0": -0.51, "HISS": -0.69, "HSE06, relaxed": -0.53}, "barrier_eV": {"r²SCAN": 1.38, "HSE06": 1.36, "DD-PBE0": 1.36, "HISS": 1.38, "HSE06, relaxed": 1.34}, "barrier's_range_across_methods": {"eV": 0.05, "percent_of_their_mean": 3}, "zero-point_change_eV": -0.01, "rates": {"100 °C": {"prefactor_THz": 31.0, "log10_of_the_rate_per_second": {"r²SCAN": -5.1, "HSE06": -4.9, "DD-PBE0": -4.9, "HISS": -5.2, "HSE06, relaxed": -4.5}, "range_in_decades": 0.6}, "250 °C": {"prefactor_THz": 33.0, "log10_of_the_rate_per_second": {"r²SCAN": 0.2, "HSE06": 0.4, "DD-PBE0": 0.4, "HISS": 0.2, "HSE06, relaxed": 0.7}, "range_in_decades": 0.5}, "400 °C": {"prefactor_THz": 34.0, "log10_of_the_rate_per_second": {"r²SCAN": 3.2, "HSE06": 3.3, "DD-PBE0": 3.3, "HISS": 3.2, "HSE06, relaxed": 3.5}, "range_in_decades": 0.4}}}, {"hop": "the vacancy moves", "saddles_on_the_way": 3, "at_the_highest": "a rearrangement on the way", "film's_change": {"furthest_move": "O by 2.54 Å", "move_over_0.5_Å": "10 O, 7 In and 1 Ge", "bonds_broken": "11 In–O and 2 Ge–O", "bonds_made": "9 In–O and 2 Ge–O"}, "saddle": {"its_unstable_mode_moves_most": "In", "moving_O's_metals": "In at 2.05 Å (5 O), In at 2.09 Å (6 O)", "atoms_within_3.5_Å_of_the_moving_O_xyz": "O 0.00 0.00 0.00; In 0.39 -2.00 0.17; In 1.89 0.89 0.17; O 2.48 -1.25 -0.06; O -2.31 -1.13 1.36; Ge -2.65 -1.28 -0.40; O -2.92 0.51 -0.56; O -1.52 -2.58 -0.71; In -0.77 2.81 0.99; O -0.83 2.89 -1.08; O 1.28 2.93 0.77; O 2.28 0.09 2.40; O 2.23 1.77 -1.74; In -1.93 1.65 -2.23; O -2.00 1.73 2.16; O 1.23 -0.69 -3.13", "imaginary_wavenumber_cm⁻¹": 32}, "end": {"metals_about_the_emptied_site": "In2Ge"}, "end_over_the_start_eV": {"r²SCAN": 1.85, "HSE06": 1.99, "DD-PBE0": 2.01, "HISS": 2.3, "HSE06, relaxed": 1.96}, "barrier_eV": {"r²SCAN": 2.16, "HSE06": 2.33, "DD-PBE0": 2.36, "HISS": 2.7, "HSE06, relaxed": 2.34}, "barrier's_range_across_methods": {"eV": 0.53, "percent_of_their_mean": 22}, "zero-point_change_eV": -0.07, "rates": {"100 °C": {"prefactor_THz": 120.0, "log10_of_the_rate_per_second": {"r²SCAN": -15.2, "HSE06": -17.5, "DD-PBE0": -17.8, "HISS": -22.3, "HSE06, relaxed": -17.6}, "range_in_decades": 7.2}, "250 °C": {"prefactor_THz": 86.0, "log10_of_the_rate_per_second": {"r²SCAN": -6.9, "HSE06": -8.6, "DD-PBE0": -8.8, "HISS": -12.0, "HSE06, relaxed": -8.6}, "range_in_decades": 5.1}, "400 °C": {"prefactor_THz": 75.0, "log10_of_the_rate_per_second": {"r²SCAN": -2.3, "HSE06": -3.6, "DD-PBE0": -3.8, "HISS": -6.3, "HSE06, relaxed": -3.7}, "range_in_decades": 4.0}}}]}, {"charge": "0", "start": {"vacant_O_site_in_the_perfect_film": {"its_metals_(and_how_many_O_each_has)": "Ge at 1.78 Å (4 O), In at 2.25 Å (6 O), In at 2.37 Å (5 O), In at 2.45 Å (6 O)", "Bader_charge_e": -1.28, "electron's_potential_energy_over_the_mean_at_O_eV": -0.31}, "trapped_electrons": {"in_a_bond_or_lone_pair_whose_level_is_mixed_with_r²SCAN's_highest_valence_state,_or_lies_under_it": "Ge with 3 O (and gains 0.89 e), In with 4 O (and gains 0.28 e)", "closest_of_those_metals": "Ge–In at 2.65 Å, against 3.46 in the perfect film"}}, "search": "13 relaxations at neighbouring places, 32 NEBs and 41 saddles", "ionising": "It can give electrons to the conduction band. In r²SCAN the lowest such way found has its top 0.66 eV over the start. That is only an upper bound, and has no rate, since the band lies well over its true edge at this k-point. That way is lower than any hop that was found at this charge, so in r²SCAN it would probably ionise first.", "hops": [{"hop": "the vacancy moves", "saddles_on_the_way": 3, "film's_change": {"furthest_move": "O by 1.99 Å", "move_over_0.5_Å": "13 O, 3 In and 1 Ge", "bonds_broken": "6 In–O and 4 Ge–O", "bonds_made": "4 In–O and 2 Ge–O"}, "saddle": {"its_unstable_mode_moves_most": "O", "moving_O's_metals": "Ge at 1.81 Å (4 O), In at 2.21 Å (5 O)", "atoms_within_3.5_Å_of_the_moving_O_xyz": "O 0.00 0.00 0.00; Ge -1.35 -0.66 1.02; In 1.50 -1.01 -1.27; Ge -1.52 -0.44 -1.99; Ge 1.62 1.36 1.43; O 0.19 0.00 -2.73; O -0.65 -1.37 2.44; O -2.53 0.62 1.42; O -2.65 -1.59 0.16; O -0.69 3.04 0.47; O 2.64 -1.74 0.35; O 2.15 0.15 2.57; O -1.41 -2.24 -2.27", "imaginary_wavenumber_cm⁻¹": 294}, "end": {"trapped_electrons": {"in_a_bond_or_lone_pair_whose_level_is_mixed_with_r²SCAN's_highest_valence_state,_or_lies_under_it": "Ge with 3 O (and gains 0.75 e), Ge with 3 O (and gains 0.46 e)", "closest_of_those_metals": "Ge–Ge at 2.54 Å, against 3.18 in the perfect film"}, "metals_about_the_emptied_site": "InGe2"}, "end_over_the_start_eV": {"r²SCAN": 0.83, "HSE06": 0.83, "DD-PBE0": 0.83, "HISS": 0.81, "HSE06, relaxed": 0.88}, "barrier_eV": {"r²SCAN": 2.11, "HSE06": 2.52, "DD-PBE0": 2.59, "HISS": 3.01}, "barrier's_range_across_methods": {"eV": 0.9, "percent_of_their_mean": 35}, "zero-point_change_eV": -0.13, "rates": {"100 °C": {"prefactor_THz": 24000.0, "log10_of_the_rate_per_second": {"DD-PBE0": -18.6, "HISS": -24.3}, "range_in_decades": 5.7}, "250 °C": {"prefactor_THz": 16000.0, "log10_of_the_rate_per_second": {"DD-PBE0": -8.8, "HISS": -12.8}, "range_in_decades": 4.0}, "400 °C": {"prefactor_THz": 13000.0, "log10_of_the_rate_per_second": {"DD-PBE0": -3.3, "HISS": -6.4}, "range_in_decades": 3.1}}, "notes": ["At the saddle, in r²SCAN and HSE06, the highest filled level lies over the conduction edge or within 0.3 eV of it, so in a larger cell the band may take its electrons.", "At the saddle, in r²SCAN, HSE06, DD-PBE0 and HISS, two electrons are unpaired, though the structure was found without spin.", "At the saddle, a run in relaxed HSE06 failed.", "Its prefactor is unusually large, as the modes are much softer at the saddle. The harmonic rate may be too high, or another of its saddles may limit it."]}], "notes": ["The search went on past any minimum in which its electrons stayed on the same two metals, or in the same lone pair of a Sn, Sb or Ge, and counted that as its own site."]}], "note_on_the_runs": "A run of rough relaxations has up to four, with the time of all and the steps of the longest.", "run_times": ["rough r²SCAN relaxations of a search, in our DFT code, 7 runs (154 atoms): 99 to 1,198 s each on 4 vCPUs (AMD EPYC, Intel Xeon).", "rough r²SCAN bands, with their saddles and descents, in our DFT code, 59 runs (154 atoms): 263 to 4,344 s each on 4 vCPUs (AMD EPYC, AMD EPYC 9755, Intel Xeon).", "r²SCAN saddle search and single point, in our DFT code, 5 runs (154 atoms): 257 to 1,073 s each on 8 vCPUs (AMD EPYC, AMD EPYC 9755, Intel Xeon).", "single points in HSE06, DD-PBE0, HISS, with the search for lower states, in our DFT code, 8 runs (154 atoms): 36 to 160 s each on one H100.", "HSE06 saddle search and single point, in our DFT code, 3 runs (154 atoms): 31 to 50 s each on one H100.", "r²SCAN relaxation and single point, in our DFT code, 4 runs (154 atoms): 210 to 286 s each on 8 vCPUs (AMD EPYC 9755).", "HSE06 relaxation and single point, in our DFT code, 4 runs (154 atoms): 20 to 23 s each on one H100.", "the whole cell's rough r²SCAN force constants, by finite differences, in our DFT code, 6 runs (154 atoms): 137 to 170 s each on one H100."]}